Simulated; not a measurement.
{"series": "Wet etching by HF₂⁻, with 1 further water molecule: Si–NH₂, with NH₂ or OH on the centre", "what_changes": "the number of OH groups on the centre", "about": "These values are gathered from the members' own records, and the series may have further members that aren't given here. A pair of members is compared in the methods that have both. The methods disagree on it if two put it in opposite orders, each by more than any stated margin, and it's otherwise too close to tell if one is within that margin. Signs are counted likewise. A percentage is null where the mean size is within the margin. Agreement between methods doesn't show that they're right.", "quantities": [{"quantity": "the free-energy barrier at 25 °C, in kJ/mol, as the largest rise from the separate reactants, their complex or an intermediate", "methods_and_checks": ["Each cluster is a free molecule, whose name gives the bond that breaks after a dash, or as atoms 1 and 2 of its SMILES, and one step's rate isn't a film's etch rate. The functionals' values are def2-TZVPD single points by PySCF 2.15.1, in SMD water unless another continuum is named, on B3LYP-D4's structures, which a learned potential proposed, and with B3LYP-D4's vibrations. Any CCSD(T) is Psi4 1.11's DLPNO, with MP2's correction to the basis limit and ωB97M-V's solvation. The separate reactants are the cluster alone, and the etchant with its waters, each at 1 mol/L but for water, which is pure. Every method's barrier is along the path whose top is the lowest found by ωB97M-V, though it may start from a minimum beside that path, and every method's highest free energy is on that same path, which needn't be the lowest by the other methods. These calculations missed their check against measurements. ωB97M-V's barriers are 13 kJ/mol (17%) off on average for molecules in water, and order 49 of 53 clearly different pairs rightly, but its differences are about as far off as the measured ones are large. Against films' etch rates it's 27 kJ/mol (30%) off for Si, Ge and their compounds, and 44 (54%) too low for metals' oxides. It orders only 24 of 35 clear pairs of films rightly, and wrongly makes nitride faster than silica in dilute HF, and Ge slower than Si in H₂O₂.", "The continuum alone hydrates a small ion too weakly, so with few waters the separate reactants lie too high, by tens of kJ/mol where there are none, and the levels above them are too low. The barrier can still be much higher, with so little water to carry a proton or hydrate the group that leaves."], "members": [{"member": "Si(NH₂)₃–NH₂", "note": "Associative.", "ωB97M-V": 56.4, "PBE0-D3(BJ)": 61.2, "r²SCAN-D4": 51.6, "LC-ωPBE-D3(BJ)": 59.8, "CCSD(T)": 63.4, "ωB97M-V in C-PCM": 66.7}, {"member": "Si(OH)₃–NH₂", "note": "Associative.", "ωB97M-V": 47.1, "PBE0-D3(BJ)": 53.2, "LC-ωPBE-D3(BJ)": 56.6, "CCSD(T)": 49.8, "ωB97M-V in C-PCM": 52.9}]}, {"quantity": "the path's highest free energy above the separate reactants at 25 °C, in kJ/mol", "methods_and_checks": ["Each cluster is a free molecule, whose name gives the bond that breaks after a dash, or as atoms 1 and 2 of its SMILES, and one step's rate isn't a film's etch rate. The functionals' values are def2-TZVPD single points by PySCF 2.15.1, in SMD water unless another continuum is named, on B3LYP-D4's structures, which a learned potential proposed, and with B3LYP-D4's vibrations. Any CCSD(T) is Psi4 1.11's DLPNO, with MP2's correction to the basis limit and ωB97M-V's solvation. The separate reactants are the cluster alone, and the etchant with its waters, each at 1 mol/L but for water, which is pure. Every method's barrier is along the path whose top is the lowest found by ωB97M-V, though it may start from a minimum beside that path, and every method's highest free energy is on that same path, which needn't be the lowest by the other methods. These calculations missed their check against measurements. ωB97M-V's barriers are 13 kJ/mol (17%) off on average for molecules in water, and order 49 of 53 clearly different pairs rightly, but its differences are about as far off as the measured ones are large. Against films' etch rates it's 27 kJ/mol (30%) off for Si, Ge and their compounds, and 44 (54%) too low for metals' oxides. It orders only 24 of 35 clear pairs of films rightly, and wrongly makes nitride faster than silica in dilute HF, and Ge slower than Si in H₂O₂.", "The continuum alone hydrates a small ion too weakly, so with few waters the separate reactants lie too high, by tens of kJ/mol where there are none, and the levels above them are too low. The barrier can still be much higher, with so little water to carry a proton or hydrate the group that leaves."], "members": [{"member": "Si(NH₂)₃–NH₂", "ωB97M-V": 56.4, "PBE0-D3(BJ)": 61.2, "r²SCAN-D4": 51.6, "LC-ωPBE-D3(BJ)": 59.8, "CCSD(T)": 63.4, "ωB97M-V in C-PCM": 66.7}, {"member": "Si(OH)₃–NH₂", "ωB97M-V": 47.1, "PBE0-D3(BJ)": 53.2, "LC-ωPBE-D3(BJ)": 56.6, "CCSD(T)": 49.8, "ωB97M-V in C-PCM": 52.9}]}]}